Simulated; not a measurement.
{"title": "Cl dissolved in TiSi₂, between its sites and at its vacancies", "series": ["Cl in silicides, at vacancies", "Cl in silicides, between the sites", "Light impurities in TiSi₂, at Si vacancies", "Light impurities in TiSi₂, at Ti vacancies", "Light impurities in TiSi₂, between the sites"], "method": "Plane-wave PAW DFT in VASP 6.6.1, in a neutral periodic cell of the ideal crystal, of fixed size, with no spin–orbit coupling. The supercells have no spin, though PBEsol tested the guest's main structures for a moment. The learned potentials PET-OMat-S 1.0 and PET-MAD-S 1.6 proposed structures and shaped the optimiser's steps, and give none of the values. r²SCAN relaxed them with quicker settings: a coarse 2×2×2 k-mesh, a smearing of 0.2 eV, a cutoff of 400 eV, and softer PAW datasets, some with fewer semicore shells. Those also gave the guest's force constants, by central differences with the host held still. Its final energies are single points at 500 eV, with the recommended or harder datasets, on a 5×5×5 mesh in the coarse mesh's density (Harris's energy), extrapolated from a smearing of 0.1 eV to none. For those each structure was given any symmetry that it had within 0.1 Å, and stretched to those datasets' lattice, which was relaxed at 800 eV. r²SCAN+rVV10, PBEsol and RPBE gave single points at those structures on the coarse mesh, stretched to each one's own lattice (for r²SCAN+rVV10 only to first order, by the pressure), and take r²SCAN's correction for the mesh and its force constants. Each relaxed its own gases and elements.", "search": "Each potential relaxed the guest from starts all over the crystal and within 2.8 Å of each vacancy, and shook the lowest forms. Forms with a neighbour of another element in the vacancy, and the guest at that neighbour's site, were also sought. r²SCAN screened the unlike low ones by single points, and relaxed the likeliest. A lower form can be missed, and the guest meets no other defect or guest. Twenty random cases were searched again, harder and from another seed but with the same potentials. They gave no lower interstitial, and one trap that was 0.04 eV lower. ", "definitions": "A solution energy is that of putting one guest atom in the crystal, in the lowest form found, and is positive where that costs energy. It's static unless it has the zero-point energies, of the guest and the gas alone. At a vacancy the guest may take the empty site or lie beside it, and the removed atom joins its own pure element (diamond-cubic Si; hexagonal close-packed Ti), so those energies are lower in a crystal that is poor in that element, and the sites are not for one equilibrium. A binding energy is that gained when an interstitial guest meets a vacancy that is already there. A solubility is the guests per host atom in equilibrium with 1 bar of each named gas, for an ideal gas and guests that don't meet. Above about −2 it only says how far the guest's activity must fall for the solution to be dilute, and any compound that the guest forms with the host would cap it. Values at a temperature count the guest's own harmonic vibrations and its equivalent places, but not the host's vibrations, expansion, melting or changes of phase, which can be worth a decade or two. A relaxation volume is the defect's swelling of the crystal at a fixed shape: the rise in the cell's pressure times its volume, over the bulk modulus for an even scaling of the perfect crystal. A free crystal's can differ much where the crystal is anisotropic or its atoms shift under pressure, and a small one even in sign. The strain energy is roughly what the even swelling would release, and hasn't been taken off.", "known_errors": "We found no sound measurement for this sort of guest and host, so these values are unchecked. In tests, a still finer mesh moved solution and binding energies by up to 0.07 eV (6%) in eight cases, harder datasets at 600 eV by up to 0.04 eV (1%) in six, and a self-consistent density moved five solution energies by up to 0.03 eV (1%). Seventeen metals' vacancies were within 3% of a second program's. The fine mesh's own correction can be 0.6 eV (20 to 60%), so the other methods, which borrow it, aren't wholly independent. The cell's size wasn't tested. Relaxation volumes come from the coarse mesh, and were up to 12% off for five interstitials, and probably about 20% for copper's vacancy, though one doubtful test gave 50%.", "host": {"name": "TiSi₂", "structure": "the C54 phase", "space_group": "Fddd (70)", "r²SCAN lattice constants, Å": [4.783, 8.236, 8.526], "r²SCAN bulk modulus, under a uniform stretch with no relaxation, GPa": 151, "supercell": "96 sites, about 12 Å or more from their images", "formation energy, eV per atom": {"r²SCAN": -0.52, "r²SCAN+rVV10": -0.55, "PBEsol": -0.67, "RPBE": -0.52}, "r²SCAN mean Bader charges, e": {"Ti": 1.23, "Si": -0.62}}, "forms": {"as an interstitial": {"solution energy, eV": {"from Cl₂ gas": {"static": {"r²SCAN": 3.38, "r²SCAN+rVV10": 3.27, "PBEsol": 3.53, "RPBE": 3.84}, "with zero-point energies": {"r²SCAN": 3.41, "r²SCAN+rVV10": 3.29, "PBEsol": 3.55, "RPBE": 3.87}}, "from HCl, leaving H₂": {"static": {"r²SCAN": 4.36, "r²SCAN+rVV10": 4.23, "PBEsol": 4.46, "RPBE": 4.75}, "with zero-point energies": {"r²SCAN": 4.35, "r²SCAN+rVV10": 4.23, "PBEsol": 4.46, "RPBE": 4.75}}}, "agreement": "r²SCAN, r²SCAN+rVV10, PBEsol and RPBE put the static solution energy from Cl₂ gas from 3.27 to 3.84 eV, a spread of 17% of r²SCAN's value.", "log₁₀ of the solubility in this form": {"under Cl₂": {"100 °C": {"r²SCAN": -50.7, "r²SCAN+rVV10": -49.1, "PBEsol": -52.6, "RPBE": -56.9}, "400 °C": {"r²SCAN": -30.1, "r²SCAN+rVV10": -29.3, "PBEsol": -31.2, "RPBE": -33.6}, "800 °C": {"r²SCAN": -20.5, "r²SCAN+rVV10": -20.0, "PBEsol": -21.2, "RPBE": -22.7}}, "under HCl and H₂": {"100 °C": {"r²SCAN": -64.0, "r²SCAN+rVV10": -62.3, "PBEsol": -65.4, "RPBE": -69.4}, "400 °C": {"r²SCAN": -37.7, "r²SCAN+rVV10": -36.8, "PBEsol": -38.5, "RPBE": -40.7}, "800 °C": {"r²SCAN": -25.4, "r²SCAN+rVV10": -24.9, "PBEsol": -25.9, "RPBE": -27.3}}}, "r²SCAN's lowest form": {"form": "The guest is on a site of Si, 0.11 Å from its centre. Site with no atom of its own within 0.7 Å: Si (2.6 Å from the guest). An atom of Si (3.2 Å from the guest) lies off the sites, or shares one. An atom of Si (3.2 Å from the guest) lies off the sites, or shares one.", "guest's nearest atoms' distances, Å": {"Ti": [2.55, 2.55, 2.66, 2.66, 2.83], "Si": [2.78, 2.78, 2.96, 2.96, 3.23, 3.23, 3.24, 3.24, 3.3, 3.3]}, "guest's Bader charge, e": -0.8, "guest's Bader volume, Å³": 17.2, "quanta of the guest's vibrations, meV": [27, 27, 30], "relaxation volume, Å³": 21.2, "strain energy of the fixed cell, eV": 0.16, "atoms around the guest (x y z from it, Å)": "Ti -1.18 -0.86 2.08; Ti 1.18 -0.86 -2.08; Ti 2.41 1.14 0.00; Ti -2.41 1.14 0.00; Si -1.39 0.59 -2.33; Si 1.39 0.59 2.33; Ti 0.00 -2.83 0.00; Si 2.47 -1.64 0.00; Si -2.47 -1.64 0.00; Si -0.95 3.03 0.62; Si 0.95 3.03 -0.62; Si -1.40 1.69 2.38; Si 1.40 1.69 -2.38; Si -1.21 -2.18 -2.15; Si 1.21 -2.18 2.15"}}, "at the Si vacancy": {"lone vacancy's formation energy, eV": {"r²SCAN": 2.46, "r²SCAN+rVV10": 2.6, "PBEsol": 2.92, "RPBE": 2.37}, "solution energy, with the making of the vacancy, eV": {"from Cl₂ gas": {"static": {"r²SCAN": 1.02, "r²SCAN+rVV10": 0.88, "PBEsol": 1.08, "RPBE": 1.53}, "with zero-point energies": {"r²SCAN": 1.04, "r²SCAN+rVV10": 0.91, "PBEsol": 1.11, "RPBE": 1.55}}, "from HCl, leaving H₂": {"static": {"r²SCAN": 1.99, "r²SCAN+rVV10": 1.85, "PBEsol": 2.02, "RPBE": 2.44}, "with zero-point energies": {"r²SCAN": 1.99, "r²SCAN+rVV10": 1.84, "PBEsol": 2.01, "RPBE": 2.43}}}, "binding energy, eV": {"static": {"r²SCAN": 4.83, "r²SCAN+rVV10": 4.98, "PBEsol": 5.37, "RPBE": 4.69}, "with zero-point energies": {"r²SCAN": 4.82, "r²SCAN+rVV10": 4.98, "PBEsol": 5.37, "RPBE": 4.69}}, "agreement": "r²SCAN, r²SCAN+rVV10, PBEsol and RPBE put the static binding energy from 4.69 to 5.37 eV, a spread of 14% of r²SCAN's value.", "log₁₀ of the vacancies per host atom that would trap half of the guests": {"100 °C": {"r²SCAN": -65.3, "r²SCAN+rVV10": -67.4, "PBEsol": -72.7, "RPBE": -63.5}, "400 °C": {"r²SCAN": -36.3, "r²SCAN+rVV10": -37.4, "PBEsol": -40.3, "RPBE": -35.2}, "800 °C": {"r²SCAN": -22.8, "r²SCAN+rVV10": -23.5, "PBEsol": -25.3, "RPBE": -22.1}}, "in r²SCAN": {"form": "The guest is on a site of Si, 0.02 Å from its centre.", "guest's nearest atoms' distances, Å": {"Ti": [2.5, 2.5, 2.67, 2.67, 2.74], "Si": [2.8, 2.8, 2.81, 2.94, 2.94, 3.22, 3.22, 3.25, 3.25]}, "guest's Bader charge, e": -0.83, "guest's Bader volume, Å³": 16.7, "quanta of the guest's vibrations, meV": [28, 29, 31], "relaxation volume, Å³": 3.1, "strain energy of the fixed cell, eV": 0.0, "atoms around the guest (x y z from it, Å)": "Ti 1.17 -0.73 2.08; Ti -1.17 -0.73 -2.08; Ti 2.34 1.28 -0.01; Ti -2.34 1.28 0.01; Ti 0.00 -2.74 0.00; Si 1.38 0.68 -2.34; Si -1.38 0.68 2.34; Si 0.00 2.81 0.00; Si 2.49 -1.55 0.01; Si -2.49 -1.55 -0.01; Si 1.20 2.08 2.15; Si -1.20 2.08 -2.15; Si 1.22 -2.10 -2.15; Si -1.22 -2.10 2.15"}}, "at the Ti vacancy": {"lone vacancy's formation energy, eV": {"r²SCAN": 4.17, "r²SCAN+rVV10": 4.26, "PBEsol": 4.15, "RPBE": 3.83}, "solution energy, with the making of the vacancy, eV": {"from Cl₂ gas": {"static": {"r²SCAN": 4.94, "r²SCAN+rVV10": 4.81, "PBEsol": 4.64, "RPBE": 5.02}, "with zero-point energies": {"r²SCAN": 4.96, "r²SCAN+rVV10": 4.84, "PBEsol": 4.66, "RPBE": 5.05}}, "from HCl, leaving H₂": {"static": {"r²SCAN": 5.91, "r²SCAN+rVV10": 5.78, "PBEsol": 5.57, "RPBE": 5.93}, "with zero-point energies": {"r²SCAN": 5.9, "r²SCAN+rVV10": 5.77, "PBEsol": 5.57, "RPBE": 5.93}}}, "binding energy, eV": {"static": {"r²SCAN": 2.62, "r²SCAN+rVV10": 2.72, "PBEsol": 3.04, "RPBE": 2.66}, "with zero-point energies": {"r²SCAN": 2.62, "r²SCAN+rVV10": 2.72, "PBEsol": 3.04, "RPBE": 2.66}}, "agreement": "r²SCAN, r²SCAN+rVV10, PBEsol and RPBE put the static binding energy from 2.62 to 3.04 eV, a spread of 16% of r²SCAN's value.", "log₁₀ of the vacancies per host atom that would trap half of the guests": {"100 °C": {"r²SCAN": -36.2, "r²SCAN+rVV10": -37.4, "PBEsol": -41.8, "RPBE": -36.6}, "400 °C": {"r²SCAN": -20.4, "r²SCAN+rVV10": -21.1, "PBEsol": -23.5, "RPBE": -20.6}, "800 °C": {"r²SCAN": -13.1, "r²SCAN+rVV10": -13.5, "PBEsol": -15.0, "RPBE": -13.2}}, "in r²SCAN": {"form": "The guest is on a site of Si, 0.09 Å from its centre. An atom of Si (3.1 Å from the guest) stands on a site of Ti.", "guest's nearest atoms' distances, Å": {"Ti": [2.44, 2.63, 2.71, 2.73], "Si": [2.74, 2.81, 2.89, 2.93, 2.97, 3.06]}, "guest's Bader charge, e": -0.78, "guest's Bader volume, Å³": 17.3, "quanta of the guest's vibrations, meV": [26, 28, 32], "relaxation volume, Å³": 7.4, "strain energy of the fixed cell, eV": 0.02, "atoms around the guest (x y z from it, Å)": "Ti 1.13 -0.71 -2.04; Ti 2.29 1.28 0.06; Ti -0.08 -2.71 0.11; Ti -2.39 1.32 0.03; Si -1.40 0.65 -2.27; Si -0.03 2.81 0.05; Si 2.45 -1.53 0.04; Si 1.44 0.80 2.43; Si -2.53 -1.54 0.10; Si -1.46 -1.21 2.40; Si 1.16 2.10 -2.10; Si -1.26 -2.07 -2.09; Si 1.25 -2.13 2.19; Si -1.23 2.15 2.18"}}}, "run_times": ["a perfect crystal, relaxed in r²SCAN in VASP, 4 runs (2 to 6 atoms): 74 to 2,178 s each on 32 vCPUs (AMD EPYC, Intel Xeon).", "a perfect crystal, relaxed in PBEsol in VASP, 3 runs (2 to 6 atoms): 35 to 829 s each on 32 vCPUs (AMD EPYC).", "a perfect crystal, relaxed in RPBE in VASP, 3 runs (2 to 6 atoms): 33 to 1,400 s each on 32 vCPUs (AMD EPYC, Intel Xeon).", "a perfect crystal, relaxed in r²SCAN+rVV10 in VASP, 3 runs (2 to 6 atoms): 77 to 1,338 s each on 32 vCPUs (AMD EPYC).", "a reference gas, relaxed in r²SCAN in VASP, with its vibrations, 3 runs (2 atoms): 197 to 272 s each on 16 vCPUs (AMD EPYC).", "a reference gas, relaxed in PBEsol in VASP, with its vibrations, 3 runs (2 atoms): 118 to 195 s each on 16 vCPUs (AMD EPYC).", "a reference gas, relaxed in RPBE in VASP, with its vibrations, 3 runs (2 atoms): 90 to 118 s each on 16 vCPUs (AMD EPYC).", "a reference gas, relaxed in r²SCAN+rVV10 in VASP, with its vibrations, 3 runs (2 atoms): 550 to 918 s each on 16 vCPUs (AMD EPYC).", "single points in r²SCAN and r²SCAN+rVV10 in VASP, with Bader charges by critic2, and r²SCAN's levels on the fine mesh, 10 runs (95 to 97 atoms): 1,942 to 9,614 s each on 32 vCPUs (AMD EPYC, Intel Xeon).", "a PBEsol single point in VASP, on the coarse mesh, 10 runs (95 to 97 atoms): 374 to 635 s each on 16 vCPUs (AMD EPYC, Intel Xeon).", "a RPBE single point in VASP, on the coarse mesh, 10 runs (95 to 97 atoms): 381 to 628 s each on 16 vCPUs (AMD EPYC, Intel Xeon).", "a search for forms and paths with the learned potential PET-OMat-S 1.0, which only proposes structures (97 atoms): 1,232 s on 8 vCPUs (AMD EPYC).", "a search for forms and paths with the learned potential PET-MAD-S 1.6, which only proposes structures (97 atoms): 1,265 s on 8 vCPUs (AMD EPYC).", "the choice of the next runs, with any further paths from the learned potential PET-OMat-S 1.0, 12 runs: 2 to 26 s each on 4 vCPUs (AMD EPYC, Intel Xeon).", "a r²SCAN single point in VASP, to screen a proposed structure, 97 runs (95 to 97 atoms): 295 to 892 s each on 16 vCPUs (AMD EPYC, Intel Xeon).", "a r²SCAN relaxation in VASP, with the guest's force constants, 5 runs (96 to 97 atoms): 1,030 to 3,236 s each on 32 vCPUs (AMD EPYC, Intel Xeon).", "a r²SCAN search for a saddle in VASP, with the guest's force constants and a descent to its ends, 6 runs (97 atoms): 2,249 to 3,237 s each on 32 vCPUs (AMD EPYC, Intel Xeon).", "PBEsol single points in VASP, with and without spin, 4 runs (96 to 97 atoms): 935 to 1,152 s each on 16 vCPUs (AMD EPYC).", "a search for single sites' forms with the learned potential PET-MAD-S 1.6, which only proposes structures, 2 runs (95 atoms): 234 to 394 s each on 4 vCPUs (AMD EPYC).", "a search for single sites' forms with the learned potential PET-OMat-S 1.0, which only proposes structures, 2 runs (95 atoms): 161 to 222 s each on 4 vCPUs (AMD EPYC).", "a r²SCAN relaxation in VASP, 2 runs (95 atoms): 651 to 795 s each on 32 vCPUs (AMD EPYC).", "a search for the guest's forms at a vacancy with the learned potential PET-OMat-S 1.0, which only proposes structures, 4 runs (96 atoms): 98 to 180 s each on 8 vCPUs (AMD EPYC, Intel Xeon).", "a search for the guest's forms at a vacancy with the learned potential PET-MAD-S 1.6, which only proposes structures, 2 runs (96 atoms): 152 to 223 s each on 8 vCPUs (AMD EPYC)."]}